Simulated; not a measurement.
{"material": "Fd-3m ZrMo₂(110) on Pnma Ca₂Ge(011)", "family": "metals on semiconductors and insulators", "design": {"substrate": "Ca2Ge", "film": "ZrMo2", "fit": 1}, "method": "One abrupt interface between two stoichiometric slabs in vacuum, at 0 K, with the film strained to the substrate. Indices are on the axes of each space group's standard setting. Each crystal was relaxed beforehand in r²SCAN+rVV10 in VASP. The learned potential PET-MAD ranked its faces and endings, and with D3 chose the arrangement, and but for magnetic metals and some other magnets set the film's thinning and inner displacements and each slab's far face, which DFT holds as they are. r²SCAN+rVV10 in our DFT code (PAW, 480 eV, dipole correction) relaxed up to 6 Å on each side of the interface, and the same atoms of each slab alone, for up to three pairs of endings. The values are those of the pair with the highest work of separation less the cost of its two cuts, which is the potential's less what the bare slabs gain in DFT. Band edges are those of the unstrained bulk crystals in HSE06, plus any spin–orbit shift from r²SCAN in VASP, lined up by the atoms' potentials in each slab's middle, and followed to the interface along any field there.", "check_against_measurements": {"summary": "The barriers were compared with published measurements on 249 pairs, whatever face was measured and with a pair's two barriers related by its measured gap, and were 0.45 eV off for electrons and 0.53 for holes (root mean square), with the largest misses on wide gaps. Their differences between two substrates under one metal beat predicting none, though for electrons only narrowly without the gaps of over 5 eV, but those between two metals on one substrate didn't: they were 0.44 eV off against 0.38, though 70% of those measured at 0.2 eV or more had the right sign. The works were compared with those of 62 pairs, mostly from liquid drops on ceramics or glass and then raised by 28% (the median by which the solid metals' calculated surface energies exceed their liquids' measured surface tensions), and were 0.76 J/m² too high on average, most of all on nitrides, SiC and diamond, and their differences were worse than predicting none (1.04 against 0.54 J/m²). The dipole is unchecked. Where two metals' barriers were calculated to differ by 0.65 eV or more, the measured difference was typically a third of that, so a ranking of metals is the calculation's, and may not hold in real contacts. The 25 electron barriers that were calculated at 0.6 eV or less, with 1.5 eV or more for holes, were 0.5 eV too low on average. About a fifth of the library was added after this comparison: most of its magnets, ordered alloys and semimetals, every crystal of over 24 atoms, and those with Pr, Nd or a noble gas. Eleven electron barriers with those metals, seven of them Cr's, were then 0.77 eV off, or 0.43 without Cr on BN, which was 2.2 eV too low. Three more were stopped unfinished.", "properties": {"electron barrier": {"bar": "missed, with an error in a change of substrate of 0.63 eV, against a bar of 0.40 and 1.31 for predicting no change", "least_change_taken_as_resolved": "0.65 eV"}, "hole barrier": {"bar": "missed, with an error in a change of substrate of 0.80 eV, against a bar of 0.40 and 1.71 for predicting no change", "least_change_taken_as_resolved": "0.8 eV"}}, "failed": {"a barrier's change between two metals on one substrate": "an error of 0.44 eV, against a bar of 0.40 and 0.38 for predicting no change", "work of separation": "an error in a change of 1.04 J/m², against a bar of 0.45 and 0.54 for predicting no change"}}, "known_limit": "Against measurements of liquid metals on crystals with a gap, this method's works of separation did worse than predicting no change. They are those of ideal, clean faces, and can be many times the measured ones, above all on diamond, SiC and nitrides.", "warnings": ["Nothing tests how far the two crystals would react in time, or whether this interface could be grown. Other faces, endings or oxygen contents can give very different values."], "substrate": {"formula": "Ca2Ge", "space_group": "Pnma", "lattice_lengths_A": [7.615, 4.823, 8.999], "face": "(011)", "cells_in_the_ending": 1, "outer_planes_before_relaxing": "Ca₂, Ca₂Ge₂ at 1.1 Å, Ca₂Ge₂ at 2.5 Å", "on_the_relaxed_bare_face": "each element's outermost atom lies at a depth of 0.0 Å for Ca and 0.9 Å for Ge", "hse06_gap_eV": 0.69, "r2scan_rvv10_gap_without_spin_orbit_coupling_eV": 0.56, "spin_orbit_coupling_included": true, "bare_ionisation_energy_eV": 2.48, "bare_electron_affinity_eV": 1.79}, "film": {"formula": "ZrMo2", "space_group": "Fd-3m", "lattice_lengths_A": [7.587, 7.587, 7.587], "face": "(110)", "cells_in_the_ending": 1, "outer_planes_before_relaxing": "Mo₂, Zr₂Mo₂ at 1.3 Å, Mo₂ at 2.7 Å", "on_the_relaxed_bare_face": "each element's outermost atom lies at a depth of 0.0 Å for Mo and 1.1 Å for Zr", "note": "The lattice lengths are the unstrained crystal's, and the bare levels the strained film's.", "bare_work_function_eV": 3.9}, "fit": "2 cells of ZrMo₂(110) on 1 of Ca₂Ge(011), with [001] along [100], in 77.8 Å² and 132 atoms; the film is strained by +0.4% and −4.9% in the plane and +2.0% along its normal", "values": {"electron_barrier_eV": 0.56, "hole_barrier_eV": 0.13, "work_of_separation_J_per_m2": 2.16, "shortest_distance_across_A": 2.51, "interface_dipole_eV": 1.55}, "standard_errors": {"work_of_separation_J_per_m2": 0.02, "electron_barrier_eV": 0.1, "hole_barrier_eV": 0.1, "interface_dipole_eV": 0.01}, "definitions": {"electron_barrier_eV": "The substrate's conduction edge less the Fermi level.", "hole_barrier_eV": "The Fermi level less the substrate's valence edge.", "work_of_separation_J_per_m2": "The energy to part the interface into two relaxed slabs, with the film still strained.", "shortest_distance_across_A": "The shortest distance between an atom of the substrate and one of the film.", "interface_dipole_eV": "How far joining raises the film's levels against the substrate's, from where a common vacuum level puts them.", "standard_errors": "Rough allowances for tied endings, a field in a slab, charge in r²SCAN's bands or a semimetal's gap on the k-mesh. They aren't statistical, and leave out the method's own error."}, "search": ["the learned potential PET-MAD, with D3's dispersion, relaxed 30 placings of 3 pairs of endings, and has a work of separation of 2.16 J/m² for this one", "Ca₂Ge ends, before relaxing and in one cell of its face, in Ca₂, Ca₂Ge₂ at 1.1 Å, Ca₂Ge₂ at 2.5 Å", "ZrMo₂ ends, before relaxing and in one cell of its face, in Mo₂, Zr₂Mo₂ at 1.3 Å, Mo₂ at 2.7 Å"], "other_endings": ["in the same DFT with ZrMo₂ ending in Mo, Zr₂Mo₂ at 1.3 Å, Mo₂ at 2.7 Å (the cut goes through a plane of Mo₂, and leaves it partly filled, with Mo), which ranks 0.00 J/m² behind: electron barrier 0.75 eV, hole barrier −0.06 eV, dipole +1.57 eV and work of separation 2.12 J/m², with a bare work function of 4.11 eV for ZrMo₂ and Mo–Ge nearest across (its joined cell's furthest atom, of Ca, moved 1.56 Å; less sure, for charge in r²SCAN's own bands, a negative barrier and a rearranged joined cell)", "another pair of endings ties with the first, in this ranking or in the potential's alone, so its values could have come first"], "bonding": "shortest distance across 2.51 Å (Mo–Ge, the film's atom first); contacts within 1.17 times their covalent radii and 0.7 Å of both atoms' shortest: Mo–Ge 2.6 per nm² at 2.51 Å, Mo–Ca 14.1 per nm² at 2.94–3.49 Å, Zr–Ca 5.1 per nm² at 3.12–3.57 Å", "structure": {"cell_A": [[7.615, 0.0, 0.0], [0.0, 10.21, 0.0], [0.0, 0.0, 51.2]], "symbols": "Ca Ca Ca Ca Ge Ge Ge Ge Ca Ca Ca Ca Ca Ca Ca Ca Ge Ge Ge Ge Ca Ca Ca Ca Ca Ca Ca Ca Ge Ge Ge Ge Ca Ca Ca Ca Ca Ca Ca Ca Ge Ge Ge Ge Ca Ca Ca Ca Ca Ca Ca Ca Ge Ge Ge Ge Ca Ca Ca Ca Ca Ca Ca Ca Ge Ge Ge Ge Ca Ca Ca Ca Zr Zr Mo Mo Mo Mo Zr Zr Mo Mo Mo Mo Zr Zr Mo Mo Mo Mo Zr Zr Mo Mo Mo Mo Zr Zr Mo Mo Mo Mo Zr Zr Mo Mo Mo Mo Zr Zr Mo Mo Mo Mo Zr Zr Mo Mo Mo Mo Zr Zr Mo Mo Mo Mo Zr Zr Mo Mo Mo Mo", "substrate_atoms": 72, "positions_from_the_learned_potential_A": [[3.22, 3.78, 6.77], [0.57, 8.89, 6.78], [5.12, 6.64, 7.48], [6.3, 1.54, 7.48], [1.7, 1.37, 7.73], [2.11, 6.48, 7.72], [5.5, 4.05, 8.86], [5.92, 9.15, 8.86], [2.98, 9.11, 8.9], [0.83, 4.01, 8.91], [3.78, 2.02, 10.13], [0.03, 7.13, 10.14], [3.63, 5.88, 10.61], [0.18, 0.77, 10.61], [4.98, 8.99, 11.75], [6.44, 3.89, 11.75], [1.88, 3.68, 11.87], [1.93, 8.78, 11.87], [5.74, 6.45, 13.12], [5.68, 1.34, 13.12], [2.63, 1.13, 13.23], [1.17, 6.24, 13.23], [3.95, 4.22, 14.31], [7.47, 9.32, 14.31], [3.67, 8.19, 14.92], [0.14, 3.08, 14.92], [4.98, 1.06, 16.01], [6.44, 6.17, 16.01], [1.88, 5.95, 16.12], [1.93, 0.85, 16.12], [5.74, 8.73, 17.37], [5.68, 3.62, 17.37], [2.63, 3.41, 17.48], [1.17, 8.52, 17.48], [3.95, 6.5, 18.56], [7.47, 1.39, 18.56], [3.67, 0.25, 19.17], [0.14, 5.36, 19.17], [4.98, 3.34, 20.26], [6.44, 8.44, 20.26], [1.88, 8.23, 20.37], [1.93, 3.13, 20.37], [5.74, 0.8, 21.62], [5.68, 5.9, 21.62], [2.63, 5.69, 21.73], [1.17, 0.58, 21.73], [3.95, 8.77, 22.82], [7.47, 3.67, 22.82], [3.67, 2.53, 23.42], [0.14, 7.64, 23.42], [4.98, 5.62, 24.51], [6.44, 0.51, 24.51], [1.88, 0.3, 24.62], [1.93, 5.41, 24.62], [5.74, 3.07, 25.87], [5.68, 8.18, 25.87], [2.63, 7.98, 25.96], [1.18, 2.87, 25.98], [3.99, 0.87, 27.14], [7.44, 5.97, 27.13], [3.76, 4.79, 27.52], [0.03, 9.86, 27.5], [4.6, 7.89, 28.88], [6.86, 2.76, 28.92], [2.07, 2.7, 28.85], [1.75, 7.77, 28.83], [5.88, 5.42, 29.75], [5.52, 0.29, 29.78], [2.3, 0.13, 30.4], [1.37, 5.24, 30.48], [4.32, 2.99, 30.66], [7.13, 8.07, 30.76], [5.08, 2.81, 44.35], [3.0, 5.36, 44.34], [0.03, 6.36, 44.43], [0.43, 3.76, 44.41], [5.96, 5.3, 43.16], [2.14, 2.75, 43.16], [1.19, 5.27, 41.75], [6.91, 2.71, 41.74], [4.08, 4.05, 41.73], [4.03, 6.6, 41.73], [2.16, 2.73, 40.37], [5.94, 5.28, 40.37], [5.0, 2.72, 39.02], [3.1, 5.28, 39.02], [0.24, 6.55, 39.02], [0.24, 4.0, 39.02], [5.95, 5.28, 37.66], [2.15, 2.72, 37.66], [1.2, 5.28, 36.3], [6.91, 2.73, 36.31], [4.05, 4.01, 36.31], [4.06, 6.55, 36.29], [2.12, 2.73, 34.98], [5.98, 5.29, 34.93], [4.99, 2.73, 33.72], [3.1, 5.24, 33.58], [0.25, 6.57, 33.55], [0.21, 4.02, 33.54], [5.89, 5.35, 32.22], [1.96, 2.69, 32.34], [5.08, 7.91, 44.35], [3.0, 0.26, 44.34], [0.03, 1.25, 44.43], [0.43, 8.87, 44.41], [5.96, 0.2, 43.16], [2.14, 7.86, 43.16], [1.19, 0.16, 41.75], [6.91, 7.82, 41.74], [4.08, 9.15, 41.73], [4.03, 1.5, 41.73], [2.16, 7.83, 40.37], [5.94, 0.17, 40.37], [5.0, 7.83, 39.02], [3.1, 0.17, 39.02], [0.24, 1.45, 39.02], [0.24, 9.11, 39.02], [5.95, 0.17, 37.66], [2.15, 7.83, 37.66], [1.19, 0.17, 36.3], [6.9, 7.83, 36.31], [4.06, 9.1, 36.3], [4.05, 1.44, 36.32], [2.17, 7.82, 34.95], [5.96, 0.17, 34.94], [5.02, 7.85, 33.59], [3.08, 0.19, 33.64], [0.18, 1.41, 33.53], [0.25, 9.11, 33.6], [5.73, 0.26, 32.26], [2.33, 7.78, 32.38]], "relaxed_positions_A": [[3.22, 3.78, 6.77], [0.57, 8.89, 6.78], [5.12, 6.64, 7.48], [6.3, 1.54, 7.48], [1.7, 1.37, 7.73], [2.11, 6.48, 7.72], [5.5, 4.05, 8.86], [5.92, 9.15, 8.86], [2.98, 9.11, 8.9], [0.83, 4.01, 8.91], [3.78, 2.02, 10.13], [0.03, 7.13, 10.14], [3.63, 5.88, 10.61], [0.18, 0.77, 10.61], [4.98, 8.99, 11.75], [6.44, 3.89, 11.75], [1.88, 3.68, 11.87], [1.93, 8.78, 11.87], [5.74, 6.45, 13.12], [5.68, 1.34, 13.12], [2.63, 1.13, 13.23], [1.17, 6.24, 13.23], [3.95, 4.22, 14.31], [7.47, 9.32, 14.31], [3.67, 8.19, 14.92], [0.14, 3.08, 14.92], [4.98, 1.06, 16.01], [6.44, 6.17, 16.01], [1.88, 5.95, 16.12], [1.93, 0.85, 16.12], [5.74, 8.73, 17.37], [5.68, 3.62, 17.37], [2.63, 3.41, 17.48], [1.17, 8.52, 17.48], [3.95, 6.5, 18.56], [7.47, 1.39, 18.56], [3.67, 0.25, 19.17], [0.14, 5.36, 19.17], [4.98, 3.34, 20.26], [6.44, 8.44, 20.26], [1.88, 8.23, 20.37], [1.93, 3.13, 20.37], [5.74, 0.8, 21.62], [5.68, 5.9, 21.62], [2.63, 5.69, 21.73], [1.17, 0.58, 21.73], [3.95, 8.77, 22.82], [7.47, 3.67, 22.82], [3.67, 2.53, 23.42], [0.14, 7.64, 23.42], [4.98, 5.62, 24.51], [6.44, 0.51, 24.51], [1.88, 0.3, 24.62], [1.93, 5.41, 24.62], [5.74, 3.07, 25.87], [5.68, 8.18, 25.87], [2.64, 7.98, 25.96], [1.18, 2.87, 25.97], [3.99, 0.88, 27.13], [7.45, 5.97, 27.11], [3.74, 4.8, 27.53], [0.06, 9.85, 27.49], [4.61, 7.89, 28.89], [6.87, 2.76, 28.91], [2.08, 2.68, 28.87], [1.78, 7.76, 28.84], [5.9, 5.42, 29.75], [5.55, 0.3, 29.78], [2.27, 0.12, 30.42], [1.36, 5.22, 30.49], [4.36, 2.98, 30.67], [7.16, 8.07, 30.75], [5.07, 2.8, 44.37], [2.98, 5.36, 44.36], [0.02, 6.35, 44.45], [0.41, 3.75, 44.43], [5.95, 5.3, 43.19], [2.13, 2.75, 43.18], [1.17, 5.26, 41.77], [6.89, 2.71, 41.77], [4.06, 4.04, 41.76], [4.01, 6.6, 41.76], [2.14, 2.72, 40.39], [5.92, 5.27, 40.39], [4.99, 2.72, 39.05], [3.08, 5.27, 39.05], [0.22, 6.55, 39.05], [0.22, 3.99, 39.05], [5.94, 5.27, 37.68], [2.13, 2.72, 37.68], [1.18, 5.27, 36.29], [6.88, 2.72, 36.3], [4.04, 4.0, 36.32], [4.05, 6.55, 36.31], [2.1, 2.72, 34.97], [5.96, 5.28, 34.95], [4.96, 2.72, 33.72], [3.08, 5.24, 33.6], [0.28, 6.57, 33.5], [0.16, 4.01, 33.53], [5.85, 5.38, 32.27], [1.97, 2.68, 32.36], [5.07, 7.91, 44.37], [2.98, 0.25, 44.36], [0.02, 1.25, 44.45], [0.41, 8.86, 44.43], [5.95, 0.19, 43.19], [2.13, 7.85, 43.18], [1.17, 0.16, 41.77], [6.89, 7.81, 41.77], [4.06, 9.15, 41.76], [4.01, 1.49, 41.76], [2.14, 7.83, 40.39], [5.92, 0.17, 40.39], [4.99, 7.82, 39.05], [3.08, 0.17, 39.05], [0.22, 1.44, 39.05], [0.22, 9.1, 39.05], [5.94, 0.17, 37.68], [2.13, 7.82, 37.68], [1.17, 0.17, 36.29], [6.9, 7.82, 36.29], [4.04, 9.09, 36.33], [4.03, 1.44, 36.32], [2.17, 7.81, 34.96], [5.93, 0.17, 34.96], [5.03, 7.85, 33.6], [3.04, 0.17, 33.65], [0.12, 1.4, 33.48], [0.24, 9.11, 33.59], [5.67, 0.24, 32.28], [2.41, 7.71, 32.36]], "largest_force_eV_per_A": 0.073}, "run_times": ["structure search with the learned potential PET-MAD and D3 (132 atoms): 358 s on 16 vCPUs (AMD EPYC).", "r²SCAN+rVV10 potentials and edges of a bulk crystal in our DFT code (12 atoms): 6 s on 16 vCPUs (AMD EPYC).", "HSE06 band edges of a bulk crystal in our DFT code (12 atoms): 10 s on 16 vCPUs (AMD EPYC).", "r²SCAN+rVV10 relaxation of a slab in our DFT code, 5 runs (60 to 132 atoms): 59 to 1,067 s each on 16 vCPUs (AMD EPYC, Intel Xeon).", "r²SCAN+rVV10 single point of a slab in our DFT code, 2 runs (132 atoms): 270 to 394 s each on 60 vCPUs (Intel Xeon).", "r²SCAN+rVV10 single point of a slab in our DFT code, 3 runs (60 to 72 atoms): 66 to 124 s each on 16 vCPUs (AMD EPYC, Intel Xeon)."]}